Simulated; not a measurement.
{"formula": "Y4Rh2InGe4", "space_group": "C2/m", "property": "Bader charges", "method": {"name": "r²SCAN, with Bader's analysis of the density", "program": "our DFT code", "known_error": "In our tests on over 100 crystals, our DFT code's and VASP's mean charges of an element differed by 0.01 e in the median, and by about 0.3 e at most, in perchlorates, where our DFT code's match a calculation with all the electrons."}, "notes": ["Sites are numbered by element in the order of the structure's list, and are given only where an element's atoms differ by 0.05 e or more.", "A Bader charge is not an oxidation state: in a salt it's usually smaller, and in an alloy it also counts how the atoms share the space.", "Our own script averages the atoms' charges, and gives any maximum of the density on a bond between two like atoms of a non-metal or metalloid to those atoms.", "Electrons between the atoms, as in an electride, count as an atom's unless the density has a maximum there."], "values": {"mean_charges_e": {"Y": 1.62, "Rh": -0.99, "In": -0.65, "Ge": -0.96}, "charges_of_unlike_sites_e": {"Ge1": -1.15, "Ge2": -0.77}, "mean_basin_volumes_Å3": {"Y": 16.0, "Rh": 21.0, "In": 29.2, "Ge": 22.6}}, "structure": {"cell": {"a": 15.745, "b": 4.263, "c": 7.027, "beta": 106.99}, "sites": [["Y", "4i", 0.3459, 0, 0.0697], ["Y", "4i", 0.4124, 0, 0.6161], ["Rh", "4i", 0.2194, 0, 0.6259], ["In", "2a", 0, 0, 0], ["Ge", "4i", 0.0646, 0, 0.658], ["Ge", "4i", 0.2009, 0, 0.2555]], "relaxed_in": "r²SCAN", "starting_structure": "a guess, made by putting other elements into another crystal's structure, and relaxing or resizing it with learned potentials"}, "ground_state": {"method": "r²SCAN", "program": "our DFT code", "energy_above_hull_meV_per_atom": 0, "magnetic_order": "none"}, "run_times": {"this_property": ["Our DFT code, r²SCAN single point with Bader charges (11 atoms, 432 k-points): 19 s on 16 vCPUs (AMD EPYC)."]}}